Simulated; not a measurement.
{"series": "On fluorinated rutile SnO₂(110), with 9.3 F per nm², one Sn atom takes 1 of a neutral base", "what_changes": "the ligand", "about": "These values are gathered from the members' own records, and the series may have further members that aren't given here. A pair of members is compared in the methods that have both. The methods disagree on it if two put it in opposite orders, each by more than any stated margin, and it's otherwise too close to tell if one is within that margin. Signs are counted likewise. A percentage is null where the mean size is within the margin. Agreement between methods doesn't show that they're right.", "quantities": [{"quantity": "the energy to take up the last ligand, in eV", "methods_and_checks": ["A model of a step in thermal atomic layer etching. Materials and reagents are varied systematically, so this pair needn't be a known or workable etch. Each value is the energy of its equation's right side less the left, so a large positive one is a very unfavourable step. What isn't in square brackets is a gas. Each gas is the one written molecule, though some would condense or form dimers, as those of Al and Ga do strongly. Plane-wave PAW DFT, with no zero-point terms. Learned potentials proposed the structures, r²SCAN+rVV10 converged them, and any other method is a single point on those. RPBE has no dispersion term, so can put a state that dispersion binds, as it does a large adsorbed molecule, far too high. This sort of step hasn't been checked against measurements on surfaces. With two or more ligands on the atom, one search alone can miss a far lower form. "], "members": [{"member": "CH₃CN", "note": "One of its states wasn't found as a sound minimum, though it may have one."}, {"member": "CO", "note": "[surface] + CO → [Sn with 1 CO]. With 1 CO, 1 of the surface's own F has gone to a new site, and that state's energy includes this, on which the methods can differ much. In r²SCAN+rVV10 the last CO's uptake costs energy. Only forms that hold it on this Sn atom were counted, so that state may be a forced one, whose energy includes the cost of opening the site, or a lower form was missed. By a learned potential, the surface with 1 CO on its Sn atom is metastable by about 2.4 eV. Its own record lists a doubt.", "r²SCAN+rVV10": 0.61, "HSE06-D3(BJ)": 0.73, "rev-vdW-DF2": 0.67, "RPBE": 1.19, "ωB97M-V": 0.74}, {"member": "DME", "note": "[surface] + DME → [Sn with 1 DME]. With 1 DME, 1 of the surface's own F has gone to a new site, and that state's energy includes this, on which the methods can differ much. DME is 1,2-dimethoxyethane. By a learned potential, the surface with 1 DME on its Sn atom is metastable by about 0.9 eV. Its own record lists a doubt.", "r²SCAN+rVV10": -0.47, "HSE06-D3(BJ)": -0.28, "rev-vdW-DF2": -0.21, "RPBE": 1.25}, {"member": "NH₃", "note": "[surface] + NH₃ → [Sn with 1 NH₃]. With 1 NH₃, 1 of the surface's own F has gone to a new site, and that state's energy includes this, on which the methods can differ much. Its own record lists a doubt.", "r²SCAN+rVV10": -1.06, "HSE06-D3(BJ)": -0.99, "rev-vdW-DF2": -0.92, "RPBE": -0.23, "ωB97M-V": -1.03}, {"member": "NMe₃", "note": "[surface] + NMe₃ → [Sn with 1 NMe₃]. With 1 NMe₃, 1 of the surface's own F has gone to a new site, and that state's energy includes this, on which the methods can differ much. NMe₃ is trimethylamine. By a learned potential, the surface with 1 NMe₃ on its Sn atom is metastable by about 1.0 eV. Its own record lists a doubt.", "r²SCAN+rVV10": -0.47, "HSE06-D3(BJ)": -0.33, "rev-vdW-DF2": -0.27, "RPBE": 1.14, "ωB97M-V": -0.47}, {"member": "N₂H₄", "note": "[surface] + N₂H₄ → [Sn with 1 N₂H₄]. With 1 N₂H₄, 1 of the surface's own F has gone to a new site, and that state's energy includes this, on which the methods can differ much. By a learned potential, the surface with 1 N₂H₄ on its Sn atom is metastable by about 0.4 eV. Its own record lists a doubt.", "r²SCAN+rVV10": -1.22, "HSE06-D3(BJ)": -1.1, "rev-vdW-DF2": -1.12, "RPBE": -0.24}, {"member": "PEt₃", "note": "One of its states wasn't found as a sound minimum, though it may have one."}, {"member": "PMe₃", "note": "[surface] + PMe₃ → [Sn with 1 PMe₃]. With 1 PMe₃, 1 of the surface's own F has gone to a new site, and that state's energy includes this, on which the methods can differ much. PMe₃ is trimethylphosphine. By a learned potential, the surface with 1 PMe₃ on its Sn atom is metastable by about 1.7 eV. Its own record lists a doubt.", "r²SCAN+rVV10": -1.33, "HSE06-D3(BJ)": -1.33, "rev-vdW-DF2": -1.12, "RPBE": 0.17, "ωB97M-V": -1.23}, {"member": "THF", "note": "[surface] + THF → [Sn with 1 THF]. With 1 THF, 1 of the surface's own F has gone to a new site, and that state's energy includes this, on which the methods can differ much. THF is tetrahydrofuran. By a learned potential, the surface with 1 THF on its Sn atom is metastable by about 0.8 eV. Its own record lists a doubt.", "r²SCAN+rVV10": -0.54, "HSE06-D3(BJ)": -0.41, "rev-vdW-DF2": -0.32, "RPBE": 0.86, "ωB97M-V": -0.58}, {"member": "TMEDA", "note": "[surface] + TMEDA → [Sn with 1 TMEDA]. With 1 TMEDA, 1 of the surface's own F has gone to a new site, and that state's energy includes this, on which the methods can differ much. In the surface with 1 TMEDA on its Sn atom, the gap has all but closed in r²SCAN+rVV10, and the methods can differ much over that. TMEDA is tetramethylethylenediamine. By a learned potential, the surface with 1 TMEDA on its Sn atom is metastable by about 1.1 eV. Its own record lists a doubt.", "r²SCAN+rVV10": -0.89, "HSE06-D3(BJ)": -0.51, "rev-vdW-DF2": -0.93, "RPBE": 0.87}, {"member": "py", "note": "[surface] + pyridine → [Sn with 1 py]. With 1 py, 1 of the surface's own F has gone to a new site, and that state's energy includes this, on which the methods can differ much. py is pyridine. By a learned potential, the surface with 1 py on its Sn atom is metastable by about 0.8 eV. Its own record lists a doubt.", "r²SCAN+rVV10": -0.91, "HSE06-D3(BJ)": -0.83, "rev-vdW-DF2": -0.74, "RPBE": 0.39, "ωB97M-V": -0.92}], "agreement": {"margin": 0.03, "all methods but RPBE": {"on_each_member's_sign": {"agree": 9, "disagree": 0}, "on_each_pair's_order": {"agree": 32, "disagree": 1, "too_close_to_tell": 3}}, "all methods": {"on_each_member's_sign": {"agree": 3, "disagree": 6}, "on_each_pair's_order": {"agree": 28, "disagree": 4, "too_close_to_tell": 4}}, "HSE06-D3(BJ) against r²SCAN+rVV10": {"on_each_member's_sign": {"agree": 9, "disagree": 0}, "on_each_pair's_order": {"agree": 34, "disagree": 0, "too_close_to_tell": 2}, "mean_difference": 0.137, "mean_absolute_difference_as_percent_of_the_mean_size": 16.4, "mean_absolute_difference_in_changes_between_members_as_percent_of_their_mean_size": 17.4}, "rev-vdW-DF2 against r²SCAN+rVV10": {"on_each_member's_sign": {"agree": 9, "disagree": 0}, "on_each_pair's_order": {"agree": 32, "disagree": 0, "too_close_to_tell": 4}, "mean_difference": 0.147, "mean_absolute_difference_as_percent_of_the_mean_size": 18.7, "mean_absolute_difference_in_changes_between_members_as_percent_of_their_mean_size": 17.0}, "ωB97M-V against r²SCAN+rVV10": {"on_each_member's_sign": {"agree": 6, "disagree": 0}, "on_each_pair's_order": {"agree": 15, "disagree": 0}, "mean_difference": 0.035, "mean_absolute_difference_as_percent_of_the_mean_size": 6.3, "mean_absolute_difference_in_changes_between_members_as_percent_of_their_mean_size": 10.2}, "RPBE against r²SCAN+rVV10": {"on_each_member's_sign": {"agree": 3, "disagree": 6}, "on_each_pair's_order": {"agree": 29, "disagree": 3, "too_close_to_tell": 4}, "mean_difference": 1.3, "mean_absolute_difference_as_percent_of_the_mean_size": 155.7, "mean_absolute_difference_in_changes_between_members_as_percent_of_their_mean_size": 76.6}}}, {"quantity": "the energy for the atom to leave with its ligands, in eV", "methods_and_checks": ["A model of a step in thermal atomic layer etching. Materials and reagents are varied systematically, so this pair needn't be a known or workable etch. Each value is the energy of its equation's right side less the left, so a large positive one is a very unfavourable step. What isn't in square brackets is a gas. Each gas is the one written molecule, though some would condense or form dimers, as those of Al and Ga do strongly. Plane-wave PAW DFT, with no zero-point terms. Learned potentials proposed the structures, r²SCAN+rVV10 converged them, and any other method is a single point on those. RPBE has no dispersion term, so can put a state that dispersion binds, as it does a large adsorbed molecule, far too high. This sort of step hasn't been checked against measurements on surfaces. With two or more ligands on the atom, one search alone can miss a far lower form. "], "members": [{"member": "CH₃CN", "note": "One of its states wasn't found as a sound minimum, though it may have one."}, {"member": "CO", "note": "[Sn with 1 CO] → [vacancy] + SnF₄(CO). With 1 CO, 1 of the surface's own F has gone to a new site, and that state's energy includes this, on which the methods can differ much. In r²SCAN+rVV10 the last CO's uptake costs energy. Only forms that hold it on this Sn atom were counted, so that state may be a forced one, whose energy includes the cost of opening the site, or a lower form was missed. By a learned potential, the surface with 1 CO on its Sn atom is metastable by about 2.4 eV. Its own record lists a doubt.", "r²SCAN+rVV10": 4.99, "HSE06-D3(BJ)": 4.72, "rev-vdW-DF2": 3.77, "RPBE": 1.39, "ωB97M-V": 4.98}, {"member": "DME", "note": "[Sn with 1 DME] → [vacancy] + SnF₄(DME). With 1 DME, 1 of the surface's own F has gone to a new site, and that state's energy includes this, on which the methods can differ much. By a learned potential, the surface with 1 DME on its Sn atom is metastable by about 0.9 eV. Its own record lists a doubt.", "r²SCAN+rVV10": 4.73, "HSE06-D3(BJ)": 4.65, "rev-vdW-DF2": 3.55, "RPBE": 0.81}, {"member": "NH₃", "note": "[Sn with 1 NH₃] → [vacancy] + SnF₄(NH₃). With 1 NH₃, 1 of the surface's own F has gone to a new site, and that state's energy includes this, on which the methods can differ much. Its own record lists a doubt.", "r²SCAN+rVV10": 5.64, "HSE06-D3(BJ)": 5.45, "rev-vdW-DF2": 4.4, "RPBE": 1.97, "ωB97M-V": 5.72}, {"member": "NMe₃", "note": "[Sn with 1 NMe₃] → [vacancy] + SnF₄(NMe₃). With 1 NMe₃, 1 of the surface's own F has gone to a new site, and that state's energy includes this, on which the methods can differ much. By a learned potential, the surface with 1 NMe₃ on its Sn atom is metastable by about 1.0 eV. Its own record lists a doubt.", "r²SCAN+rVV10": 4.78, "HSE06-D3(BJ)": 4.62, "rev-vdW-DF2": 3.54, "RPBE": 0.63, "ωB97M-V": 4.9}, {"member": "N₂H₄", "note": "[Sn with 1 N₂H₄] → [vacancy] + SnF₄(N₂H₄). With 1 N₂H₄, 1 of the surface's own F has gone to a new site, and that state's energy includes this, on which the methods can differ much. By a learned potential, the surface with 1 N₂H₄ on its Sn atom is metastable by about 0.4 eV. Its own record lists a doubt.", "r²SCAN+rVV10": 5.7, "HSE06-D3(BJ)": 5.53, "rev-vdW-DF2": 4.52, "RPBE": 1.97}, {"member": "PEt₃", "note": "One of its states wasn't found as a sound minimum, though it may have one."}, {"member": "PMe₃", "note": "[Sn with 1 PMe₃] → [vacancy] + SnF₄(PMe₃). With 1 PMe₃, 1 of the surface's own F has gone to a new site, and that state's energy includes this, on which the methods can differ much. By a learned potential, the surface with 1 PMe₃ on its Sn atom is metastable by about 1.7 eV. Its own record lists a doubt.", "r²SCAN+rVV10": 5.69, "HSE06-D3(BJ)": 5.56, "rev-vdW-DF2": 4.38, "RPBE": 1.42, "ωB97M-V": 5.8}, {"member": "THF", "note": "[Sn with 1 THF] → [vacancy] + SnF₄(THF). With 1 THF, 1 of the surface's own F has gone to a new site, and that state's energy includes this, on which the methods can differ much. By a learned potential, the surface with 1 THF on its Sn atom is metastable by about 0.8 eV. Its own record lists a doubt.", "r²SCAN+rVV10": 5.3, "HSE06-D3(BJ)": 5.13, "rev-vdW-DF2": 4.03, "RPBE": 1.28, "ωB97M-V": 5.44}, {"member": "TMEDA", "note": "[Sn with 1 TMEDA] → [vacancy] + SnF₄(TMEDA). With 1 TMEDA, 1 of the surface's own F has gone to a new site, and that state's energy includes this, on which the methods can differ much. In the surface with 1 TMEDA on its Sn atom, the gap has all but closed in r²SCAN+rVV10, and the methods can differ much over that. By a learned potential, the surface with 1 TMEDA on its Sn atom is metastable by about 1.1 eV. Its own record lists a doubt.", "r²SCAN+rVV10": 4.13, "HSE06-D3(BJ)": 3.85, "rev-vdW-DF2": 3.28, "RPBE": 0.35}, {"member": "py", "note": "[Sn with 1 py] → [vacancy] + SnF₄(py). With 1 py, 1 of the surface's own F has gone to a new site, and that state's energy includes this, on which the methods can differ much. By a learned potential, the surface with 1 py on its Sn atom is metastable by about 0.8 eV. Its own record lists a doubt.", "r²SCAN+rVV10": 5.41, "HSE06-D3(BJ)": 5.23, "rev-vdW-DF2": 4.15, "RPBE": 1.4, "ωB97M-V": 5.53}], "agreement": {"margin": 0.03, "all methods but RPBE": {"on_each_member's_sign": {"agree": 9, "disagree": 0}, "on_each_pair's_order": {"agree": 33, "disagree": 0, "too_close_to_tell": 3}}, "all methods": {"on_each_member's_sign": {"agree": 9, "disagree": 0}, "on_each_pair's_order": {"agree": 28, "disagree": 3, "too_close_to_tell": 5}}, "HSE06-D3(BJ) against r²SCAN+rVV10": {"on_each_member's_sign": {"agree": 9, "disagree": 0}, "on_each_pair's_order": {"agree": 34, "disagree": 0, "too_close_to_tell": 2}, "mean_difference": -0.181, "mean_absolute_difference_as_percent_of_the_mean_size": 3.5, "mean_absolute_difference_in_changes_between_members_as_percent_of_their_mean_size": 11.4}, "rev-vdW-DF2 against r²SCAN+rVV10": {"on_each_member's_sign": {"agree": 9, "disagree": 0}, "on_each_pair's_order": {"agree": 33, "disagree": 0, "too_close_to_tell": 3}, "mean_difference": -1.19, "mean_absolute_difference_as_percent_of_the_mean_size": 23.2, "mean_absolute_difference_in_changes_between_members_as_percent_of_their_mean_size": 20.3}, "ωB97M-V against r²SCAN+rVV10": {"on_each_member's_sign": {"agree": 6, "disagree": 0}, "on_each_pair's_order": {"agree": 15, "disagree": 0}, "mean_difference": 0.0933, "mean_absolute_difference_as_percent_of_the_mean_size": 1.8, "mean_absolute_difference_in_changes_between_members_as_percent_of_their_mean_size": 13.3}, "RPBE against r²SCAN+rVV10": {"on_each_member's_sign": {"agree": 9, "disagree": 0}, "on_each_pair's_order": {"agree": 28, "disagree": 3, "too_close_to_tell": 5}, "mean_difference": -3.91, "mean_absolute_difference_as_percent_of_the_mean_size": 75.8, "mean_absolute_difference_in_changes_between_members_as_percent_of_their_mean_size": 43.6}}}, {"quantity": "the energy of the whole removal from this site, in eV", "methods_and_checks": ["A model of a step in thermal atomic layer etching. Materials and reagents are varied systematically, so this pair needn't be a known or workable etch. Each value is the energy of its equation's right side less the left, so a large positive one is a very unfavourable step. What isn't in square brackets is a gas. Each gas is the one written molecule, though some would condense or form dimers, as those of Al and Ga do strongly. Plane-wave PAW DFT, with no zero-point terms. Learned potentials proposed the structures, r²SCAN+rVV10 converged them, and any other method is a single point on those. RPBE has no dispersion term, so can put a state that dispersion binds, as it does a large adsorbed molecule, far too high. This sort of step hasn't been checked against measurements on surfaces. With two or more ligands on the atom, one search alone can miss a far lower form. "], "members": [{"member": "CH₃CN", "note": "[surface] + CH₃CN → [vacancy] + SnF₄(CH₃CN). Its own record lists a doubt.", "r²SCAN+rVV10": 5.08, "HSE06-D3(BJ)": 4.96, "rev-vdW-DF2": 3.97, "RPBE": 2.2, "ωB97M-V": 5.18}, {"member": "CO", "note": "[surface] + CO → [vacancy] + SnF₄(CO). Its own record lists a doubt.", "r²SCAN+rVV10": 5.6, "HSE06-D3(BJ)": 5.45, "rev-vdW-DF2": 4.43, "RPBE": 2.58, "ωB97M-V": 5.72}, {"member": "DME", "note": "[surface] + DME → [vacancy] + SnF₄(DME). Its own record lists a doubt.", "r²SCAN+rVV10": 4.26, "HSE06-D3(BJ)": 4.37, "rev-vdW-DF2": 3.33, "RPBE": 2.07, "ωB97M-V": 4.39}, {"member": "NH₃", "note": "[surface] + NH₃ → [vacancy] + SnF₄(NH₃). Its own record lists a doubt.", "r²SCAN+rVV10": 4.58, "HSE06-D3(BJ)": 4.46, "rev-vdW-DF2": 3.48, "RPBE": 1.74, "ωB97M-V": 4.7}, {"member": "NMe₃", "note": "[surface] + NMe₃ → [vacancy] + SnF₄(NMe₃). Its own record lists a doubt.", "r²SCAN+rVV10": 4.31, "HSE06-D3(BJ)": 4.28, "rev-vdW-DF2": 3.26, "RPBE": 1.77, "ωB97M-V": 4.43}, {"member": "N₂H₄", "note": "[surface] + N₂H₄ → [vacancy] + SnF₄(N₂H₄). Its own record lists a doubt.", "r²SCAN+rVV10": 4.48, "HSE06-D3(BJ)": 4.43, "rev-vdW-DF2": 3.4, "RPBE": 1.73, "ωB97M-V": 4.65}, {"member": "PEt₃", "note": "[surface] + PEt₃ → [vacancy] + SnF₄(PEt₃). Its own record lists a doubt.", "r²SCAN+rVV10": 4.24, "HSE06-D3(BJ)": 4.11, "rev-vdW-DF2": 3.16, "RPBE": 1.56, "ωB97M-V": 4.45}, {"member": "PMe₃", "note": "[surface] + PMe₃ → [vacancy] + SnF₄(PMe₃). Its own record lists a doubt.", "r²SCAN+rVV10": 4.36, "HSE06-D3(BJ)": 4.23, "rev-vdW-DF2": 3.27, "RPBE": 1.59, "ωB97M-V": 4.57}, {"member": "THF", "note": "[surface] + THF → [vacancy] + SnF₄(THF). Its own record lists a doubt.", "r²SCAN+rVV10": 4.75, "HSE06-D3(BJ)": 4.73, "rev-vdW-DF2": 3.71, "RPBE": 2.14, "ωB97M-V": 4.86}, {"member": "TMEDA", "note": "[surface] + TMEDA → [vacancy] + SnF₄(TMEDA). Its own record lists a doubt.", "r²SCAN+rVV10": 3.24, "HSE06-D3(BJ)": 3.34, "rev-vdW-DF2": 2.34, "RPBE": 1.22, "ωB97M-V": 3.38}, {"member": "py", "note": "[surface] + pyridine → [vacancy] + SnF₄(py). Its own record lists a doubt.", "r²SCAN+rVV10": 4.5, "HSE06-D3(BJ)": 4.41, "rev-vdW-DF2": 3.41, "RPBE": 1.79, "ωB97M-V": 4.62}], "agreement": {"margin": 0.03, "all methods but RPBE": {"on_each_member's_sign": {"agree": 11, "disagree": 0}, "on_each_pair's_order": {"agree": 48, "disagree": 4, "too_close_to_tell": 3}}, "all methods": {"on_each_member's_sign": {"agree": 11, "disagree": 0}, "on_each_pair's_order": {"agree": 40, "disagree": 9, "too_close_to_tell": 6}}, "HSE06-D3(BJ) against r²SCAN+rVV10": {"on_each_member's_sign": {"agree": 11, "disagree": 0}, "on_each_pair's_order": {"agree": 49, "disagree": 3, "too_close_to_tell": 3}, "mean_difference": -0.0573, "mean_absolute_difference_as_percent_of_the_mean_size": 2.1, "mean_absolute_difference_in_changes_between_members_as_percent_of_their_mean_size": 16.2}, "rev-vdW-DF2 against r²SCAN+rVV10": {"on_each_member's_sign": {"agree": 11, "disagree": 0}, "on_each_pair's_order": {"agree": 50, "disagree": 2, "too_close_to_tell": 3}, "mean_difference": -1.06, "mean_absolute_difference_as_percent_of_the_mean_size": 23.6, "mean_absolute_difference_in_changes_between_members_as_percent_of_their_mean_size": 13.5}, "ωB97M-V against r²SCAN+rVV10": {"on_each_member's_sign": {"agree": 11, "disagree": 0}, "on_each_pair's_order": {"agree": 52, "disagree": 0, "too_close_to_tell": 3}, "mean_difference": 0.141, "mean_absolute_difference_as_percent_of_the_mean_size": 3.1, "mean_absolute_difference_in_changes_between_members_as_percent_of_their_mean_size": 6.6}, "RPBE against r²SCAN+rVV10": {"on_each_member's_sign": {"agree": 11, "disagree": 0}, "on_each_pair's_order": {"agree": 41, "disagree": 8, "too_close_to_tell": 6}, "mean_difference": -2.64, "mean_absolute_difference_as_percent_of_the_mean_size": 58.7, "mean_absolute_difference_in_changes_between_members_as_percent_of_their_mean_size": 52.3}}}]}